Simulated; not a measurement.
{"material": "P6/mmm SrAg₅(10-10) on I4/mmm Bi₂O₂Se(112)", "family": "metals on semiconductors and insulators", "design": {"substrate": "Bi2O2Se", "film": "SrAg5", "fit": 1}, "method": "One abrupt interface between two stoichiometric slabs in vacuum, at 0 K, with the film strained to the substrate. Indices are on the axes of each space group's standard setting. Each crystal was relaxed beforehand in r²SCAN+rVV10 in VASP. The learned potential PET-MAD ranked its faces and endings, and with D3 chose the arrangement, and but for magnetic metals and some other magnets set the film's thinning and inner displacements and each slab's far face, which DFT holds as they are. r²SCAN+rVV10 in our DFT code (PAW, 480 eV, dipole correction) relaxed up to 6 Å on each side of the interface, and the same atoms of each slab alone, for up to three pairs of endings. The values are those of the pair with the highest work of separation less the cost of its two cuts, which is the potential's less what the bare slabs gain in DFT. Band edges are those of the unstrained bulk crystals in HSE06, plus any spin–orbit shift, lined up by the atoms' potentials in each slab's middle, and followed to the interface along any field there. The spin–orbit shifts of Bi₂O₂Se are HSE06's own, on that build. They're how far the whole zone's edges move, against the mean potential, when the coupling is turned on.", "check_against_measurements": {"summary": "The barriers were compared with published measurements on 249 pairs, whatever face was measured and with a pair's two barriers related by its measured gap, and were 0.45 eV off for electrons and 0.53 for holes (root mean square), with the largest misses on wide gaps. Their differences between two substrates under one metal beat predicting none, though for electrons only narrowly without the gaps of over 5 eV, but those between two metals on one substrate didn't: they were 0.44 eV off against 0.38, though 70% of those measured at 0.2 eV or more had the right sign. The works were compared with those of 62 pairs, mostly from liquid drops on ceramics or glass and then raised by 28% (the median by which the solid metals' calculated surface energies exceed their liquids' measured surface tensions), and were 0.76 J/m² too high on average, most of all on nitrides, SiC and diamond, and their differences were worse than predicting none (1.04 against 0.54 J/m²). The dipole is unchecked. Where two metals' barriers were calculated to differ by 0.65 eV or more, the measured difference was typically a third of that, so a ranking of metals is the calculation's, and may not hold in real contacts. The 25 electron barriers that were calculated at 0.6 eV or less, with 1.5 eV or more for holes, were 0.5 eV too low on average. About a fifth of the library was added after this comparison: most of its magnets, ordered alloys and semimetals, every crystal of over 24 atoms, and those with Pr, Nd or a noble gas. Eleven electron barriers with those metals, seven of them Cr's, were then 0.77 eV off, or 0.43 without Cr on BN, which was 2.2 eV too low. Three more were stopped unfinished.", "properties": {"electron barrier": {"bar": "missed, with an error in a change of substrate of 0.63 eV, against a bar of 0.40 and 1.31 for predicting no change", "least_change_taken_as_resolved": "0.65 eV"}, "hole barrier": {"bar": "missed, with an error in a change of substrate of 0.80 eV, against a bar of 0.40 and 1.71 for predicting no change", "least_change_taken_as_resolved": "0.8 eV"}}, "failed": {"a barrier's change between two metals on one substrate": "an error of 0.44 eV, against a bar of 0.40 and 0.38 for predicting no change", "work of separation": "an error in a change of 1.04 J/m², against a bar of 0.45 and 0.54 for predicting no change"}}, "known_limit": "Against measurements of liquid metals on crystals with a gap, this method's works of separation did worse than predicting no change. They are those of ideal, clean faces, and can be many times the measured ones, above all on diamond, SiC and nitrides. Our DFT code often warns that a k-mesh, which is shifted off Γ, lacks the crystal's symmetry. For 107 bulk crystals with that warning, the HSE06 gaps were within 0.1 eV of VASP's. Its effect on the slabs is untested.", "warnings": ["Nothing tests how far the two crystals would react in time, or whether this interface could be grown. Other faces, endings or oxygen contents can give very different values."], "caution": "Some of these results are doubtful; see the notes after them.", "substrate": {"formula": "Bi2O2Se", "space_group": "I4/mmm", "lattice_lengths_A": [3.884, 3.884, 12.224], "face": "(112)", "cells_in_the_ending": 1, "outer_planes_before_relaxing": "Bi, O₂Se at 0.7 Å, Bi at 1.5 Å, Bi at 2.5 Å", "on_the_relaxed_bare_face": "each element's outermost atom lies at a depth of 0.0 Å for Bi, 0.4 Å for O and 0.4 Å for Se", "hse06_gap_eV": 0.86, "r2scan_rvv10_gap_without_spin_orbit_coupling_eV": 0.85, "spin_orbit_coupling_included": true, "bare_ionisation_energy_eV": 5.27, "bare_electron_affinity_eV": 4.41}, "film": {"formula": "SrAg5", "space_group": "P6/mmm", "lattice_lengths_A": [5.697, 5.697, 4.548], "face": "(10-10)", "cells_in_the_ending": 1, "outer_planes_before_relaxing": "SrAg, Ag at 1.6 Å, Ag₂ at 2.5 Å", "on_the_relaxed_bare_face": "each element's outermost atom lies at a depth of 0.0 Å for Sr and 0.0 Å for Ag", "note": "The lattice lengths are the unstrained crystal's, and the bare levels the strained film's.", "bare_work_function_eV": 3.13}, "fit": "3 cells of SrAg₅(10-10) on 2 of Bi₂O₂Se(112), with [1-210] along [1-10], in 73.6 Å² and 144 atoms; the film is strained by −1.8% and −3.6% in the plane and +3.1% along its normal", "values": {"electron_barrier_eV": null, "hole_barrier_eV": null, "work_of_separation_J_per_m2": 1.56, "shortest_distance_across_A": 2.48, "interface_dipole_eV": null}, "standard_errors": {"electron_barrier_eV": null, "hole_barrier_eV": null, "interface_dipole_eV": null}, "definitions": {"electron_barrier_eV": "The substrate's conduction edge less the Fermi level.", "hole_barrier_eV": "The Fermi level less the substrate's valence edge.", "work_of_separation_J_per_m2": "The energy to part the interface into two relaxed slabs, with the film still strained.", "shortest_distance_across_A": "The shortest distance between an atom of the substrate and one of the film.", "interface_dipole_eV": "How far joining raises the film's levels against the substrate's, from where a common vacuum level puts them.", "standard_errors": "Rough allowances for tied endings, a field in a slab, charge in r²SCAN's bands or a semimetal's gap on the k-mesh. They aren't statistical, and leave out the method's own error."}, "search": ["the learned potential PET-MAD, with D3's dispersion, relaxed 32 placings of 2 pairs of endings, and has a work of separation of 1.61 J/m² for this one", "Bi₂O₂Se ends, before relaxing and in one cell of its face, in Bi, O₂Se at 0.7 Å, Bi at 1.5 Å, Bi at 2.5 Å", "SrAg₅ ends, before relaxing and in one cell of its face, in SrAg, Ag at 1.6 Å, Ag₂ at 2.5 Å"], "other_endings": null, "bonding": "shortest distance across 2.48 Å (Sr–O, the film's atom first); contacts within 1.17 times their covalent radii and 0.7 Å of both atoms' shortest: Sr–O 5.4 per nm² at 2.48–2.51 Å, Ag–Bi 4.1 per nm² at 2.75–3.40 Å, Sr–Se 2.7 per nm² at 2.95–3.02 Å", "structure": {"cell_A": [[5.494, 0.0, 0.0], [0.0, 13.402, 0.0], [0.0, 0.0, 50.4]], "symbols": "Bi O O Se Bi Bi O O Se Bi Bi O O Se Bi Bi O O Se Bi Bi O O Se Bi Bi O O Se Bi Bi O O Se Bi Bi O O Se Bi Bi O O Se Bi Bi O O Se Bi Bi O O Se Bi Bi O O Se Bi Bi O O Se Bi Bi O O Se Bi Bi O O Se Bi Bi O O Se Bi Bi O O Se Bi Bi O O Se Bi Ag Ag Ag Ag Sr Ag Ag Ag Ag Ag Sr Ag Ag Ag Ag Ag Sr Ag Ag Ag Ag Ag Sr Ag Ag Ag Ag Ag Sr Ag Ag Ag Ag Ag Sr Ag Ag Ag Ag Ag Sr Ag Ag Ag Ag Ag Sr Ag Ag Ag Ag Ag Sr Ag", "substrate_atoms": 90, "positions_from_the_learned_potential_A": [[2.74, 0.8, 6.96], [4.05, 5.79, 7.29], [1.43, 5.79, 7.29], [5.49, 2.23, 7.32], [2.74, 4.15, 7.93], [5.49, 6.31, 8.88], [1.4, 4.52, 9.7], [4.09, 4.52, 9.7], [2.75, 1.18, 9.68], [0.0, 2.85, 10.38], [2.75, 5.12, 11.48], [4.12, 3.41, 12.21], [1.37, 3.41, 12.21], [5.49, 0.05, 12.21], [2.75, 1.69, 12.95], [5.49, 3.99, 13.98], [1.37, 2.28, 14.72], [4.12, 2.28, 14.72], [2.75, 5.63, 14.72], [5.49, 0.57, 15.45], [2.75, 2.87, 16.49], [4.12, 1.15, 17.22], [1.37, 1.15, 17.22], [5.49, 4.5, 17.22], [2.75, 6.14, 17.96], [5.49, 1.74, 18.99], [1.37, 0.03, 19.73], [4.12, 0.03, 19.73], [2.75, 3.38, 19.73], [5.49, 5.01, 20.46], [2.75, 0.61, 21.5], [4.12, 5.6, 22.23], [1.37, 5.6, 22.23], [5.49, 2.25, 22.23], [2.75, 3.83, 22.88], [0.0, 6.18, 23.94], [1.37, 4.44, 24.73], [4.12, 4.44, 24.73], [2.75, 1.1, 24.64], [5.49, 2.74, 25.53], [2.75, 4.93, 26.4], [4.12, 3.37, 27.24], [1.37, 3.37, 27.24], [0.01, 13.39, 27.4], [2.74, 1.62, 27.78], [2.74, 7.5, 6.96], [4.05, 12.49, 7.29], [1.43, 12.5, 7.29], [5.49, 8.93, 7.32], [2.74, 10.85, 7.93], [5.49, 13.01, 8.88], [1.4, 11.22, 9.7], [4.09, 11.22, 9.7], [2.75, 7.88, 9.68], [0.0, 9.56, 10.38], [2.75, 11.82, 11.48], [4.12, 10.11, 12.21], [1.37, 10.11, 12.21], [5.49, 6.76, 12.21], [2.75, 8.39, 12.95], [5.49, 10.69, 13.98], [1.37, 8.98, 14.72], [4.12, 8.98, 14.72], [2.75, 12.33, 14.72], [5.49, 7.27, 15.45], [2.75, 9.57, 16.49], [4.12, 7.85, 17.22], [1.37, 7.85, 17.22], [5.49, 11.2, 17.22], [2.75, 12.84, 17.96], [5.49, 8.44, 18.99], [1.37, 6.73, 19.73], [4.12, 6.73, 19.73], [2.75, 10.08, 19.73], [5.49, 11.72, 20.46], [2.75, 7.32, 21.5], [4.12, 12.3, 22.23], [1.37, 12.3, 22.23], [5.49, 8.95, 22.23], [2.75, 10.6, 22.92], [0.0, 12.91, 23.98], [1.38, 11.18, 24.78], [4.12, 11.18, 24.77], [2.75, 7.8, 24.61], [0.0, 9.5, 25.44], [2.75, 11.62, 26.57], [4.1, 9.93, 27.24], [1.4, 9.94, 27.24], [0.0, 6.84, 27.43], [2.75, 8.16, 27.53], [5.48, 9.41, 43.44], [1.34, 11.64, 42.64], [4.14, 11.64, 42.64], [2.74, 9.41, 41.96], [5.49, 9.41, 40.22], [2.74, 11.64, 40.19], [2.74, 9.41, 38.54], [4.11, 11.64, 37.68], [1.37, 11.64, 37.69], [5.49, 9.41, 36.84], [2.74, 9.41, 35.14], [5.49, 11.64, 35.14], [5.48, 9.39, 33.41], [1.36, 11.59, 32.62], [4.11, 11.6, 32.63], [2.75, 9.44, 31.61], [0.0, 9.74, 29.25], [2.74, 11.8, 30.1], [5.48, 0.48, 43.44], [1.34, 2.71, 42.64], [4.14, 2.71, 42.64], [2.74, 0.48, 41.96], [5.49, 0.47, 40.22], [2.74, 2.71, 40.19], [2.74, 0.47, 38.54], [4.11, 2.71, 37.68], [1.37, 2.71, 37.69], [5.49, 0.47, 36.84], [2.74, 0.47, 35.14], [5.49, 2.71, 35.14], [5.48, 0.45, 33.52], [1.36, 2.74, 32.72], [4.11, 2.74, 32.72], [2.74, 0.45, 32.0], [5.49, 0.43, 30.31], [2.74, 2.61, 30.33], [5.48, 4.94, 43.44], [1.34, 7.18, 42.64], [4.14, 7.18, 42.64], [2.74, 4.94, 41.96], [5.49, 4.94, 40.22], [2.74, 7.18, 40.19], [2.74, 4.94, 38.54], [4.11, 7.18, 37.68], [1.37, 7.18, 37.69], [5.49, 4.94, 36.84], [2.74, 4.94, 35.14], [5.49, 7.18, 35.14], [5.49, 4.99, 33.38], [1.4, 7.21, 32.64], [4.11, 7.2, 32.59], [2.73, 4.95, 31.72], [5.49, 4.35, 29.12], [2.7, 7.16, 30.15]], "relaxed_positions_A": [[2.74, 0.8, 6.96], [4.05, 5.79, 7.29], [1.43, 5.79, 7.29], [5.49, 2.23, 7.32], [2.74, 4.15, 7.93], [5.49, 6.31, 8.88], [1.4, 4.52, 9.7], [4.09, 4.52, 9.7], [2.75, 1.18, 9.68], [0.0, 2.85, 10.38], [2.75, 5.12, 11.48], [4.12, 3.41, 12.21], [1.37, 3.41, 12.21], [5.49, 0.05, 12.21], [2.75, 1.69, 12.95], [5.49, 3.99, 13.98], [1.37, 2.28, 14.72], [4.12, 2.28, 14.72], [2.75, 5.63, 14.72], [5.49, 0.57, 15.45], [2.75, 2.87, 16.49], [4.12, 1.15, 17.22], [1.37, 1.15, 17.22], [5.49, 4.5, 17.22], [2.75, 6.14, 17.96], [5.49, 1.74, 18.99], [1.37, 0.03, 19.73], [4.12, 0.03, 19.73], [2.75, 3.38, 19.73], [5.49, 5.01, 20.46], [2.75, 0.61, 21.5], [4.12, 5.6, 22.23], [1.37, 5.6, 22.23], [5.49, 2.25, 22.23], [2.75, 3.84, 22.93], [-0.0, 6.23, 23.92], [1.37, 4.47, 24.73], [4.12, 4.47, 24.73], [2.75, 1.13, 24.61], [5.49, 2.77, 25.53], [2.74, 4.96, 26.4], [4.11, 3.39, 27.24], [1.38, 3.39, 27.24], [-0.0, 13.51, 27.37], [2.74, 1.62, 27.79], [2.74, 7.5, 6.96], [4.05, 12.49, 7.29], [1.43, 12.5, 7.29], [5.49, 8.93, 7.32], [2.74, 10.85, 7.93], [5.49, 13.01, 8.88], [1.4, 11.22, 9.7], [4.09, 11.22, 9.7], [2.75, 7.88, 9.68], [0.0, 9.56, 10.38], [2.75, 11.82, 11.48], [4.12, 10.11, 12.21], [1.37, 10.11, 12.21], [5.49, 6.76, 12.21], [2.75, 8.39, 12.95], [5.49, 10.69, 13.98], [1.37, 8.98, 14.72], [4.12, 8.98, 14.72], [2.75, 12.33, 14.72], [5.49, 7.27, 15.45], [2.75, 9.57, 16.49], [4.12, 7.85, 17.22], [1.37, 7.85, 17.22], [5.49, 11.2, 17.22], [2.75, 12.84, 17.96], [5.49, 8.44, 18.99], [1.37, 6.73, 19.73], [4.12, 6.73, 19.73], [2.75, 10.08, 19.73], [5.49, 11.72, 20.46], [2.75, 7.32, 21.5], [4.12, 12.3, 22.23], [1.37, 12.3, 22.23], [5.49, 8.95, 22.23], [2.75, 10.62, 23.01], [-0.0, 12.91, 23.99], [1.37, 11.19, 24.81], [4.12, 11.19, 24.82], [2.75, 7.79, 24.56], [-0.0, 9.54, 25.49], [2.75, 11.62, 26.71], [4.11, 9.94, 27.29], [1.38, 9.94, 27.29], [-0.0, 6.83, 27.49], [2.75, 8.14, 27.59], [5.49, 9.41, 43.47], [1.34, 11.64, 42.67], [4.14, 11.64, 42.67], [2.74, 9.41, 41.98], [5.49, 9.41, 40.25], [2.74, 11.64, 40.22], [2.74, 9.41, 38.56], [4.11, 11.64, 37.71], [1.37, 11.64, 37.71], [5.49, 9.41, 36.86], [2.74, 9.41, 35.17], [5.49, 11.64, 35.17], [5.49, 9.39, 33.44], [1.36, 11.59, 32.64], [4.12, 11.59, 32.65], [2.74, 9.44, 31.67], [-0.0, 9.65, 29.33], [2.74, 11.77, 30.11], [5.49, 0.48, 43.47], [1.34, 2.71, 42.67], [4.14, 2.71, 42.67], [2.74, 0.48, 41.98], [5.49, 0.47, 40.25], [2.74, 2.71, 40.22], [2.74, 0.47, 38.56], [4.11, 2.71, 37.71], [1.37, 2.71, 37.71], [5.49, 0.47, 36.86], [2.74, 0.47, 35.17], [5.49, 2.71, 35.17], [5.49, 0.45, 33.53], [1.36, 2.73, 32.73], [4.12, 2.73, 32.73], [2.74, 0.44, 32.02], [5.49, 0.37, 30.31], [2.74, 2.6, 30.35], [5.49, 4.94, 43.47], [1.34, 7.18, 42.67], [4.14, 7.18, 42.67], [2.74, 4.94, 41.98], [5.49, 4.94, 40.25], [2.74, 7.18, 40.22], [2.74, 4.94, 38.56], [4.11, 7.18, 37.71], [1.37, 7.18, 37.71], [5.49, 4.94, 36.86], [2.74, 4.94, 35.17], [5.49, 7.17, 35.17], [5.49, 4.97, 33.41], [1.38, 7.19, 32.66], [4.11, 7.19, 32.65], [2.74, 4.94, 31.73], [5.49, 4.3, 29.12], [2.74, 7.19, 30.21]], "largest_force_eV_per_A": 0.064}, "notes_on_the_results": {"warnings": ["The Fermi level has reached r²SCAN's own conduction band, whose carriers hold it back, so the barriers are less sure. The edges are read just behind the relaxed atoms.", "The comparison with measurements had no search of the whole zone, and took every spin–orbit shift from r²SCAN, so it doesn't test how the edges of Bi₂O₂Se are found here."], "why_null": "Values of electron_barrier_eV, hole_barrier_eV, interface_dipole_eV and other_endings that aren't known to be sound are left out."}, "run_times": ["structure search with the learned potential PET-MAD and D3 (144 atoms): 281 s on 16 vCPUs (AMD EPYC).", "r²SCAN+rVV10 potentials and edges of a bulk crystal in our DFT code (5 atoms): 5 s on 16 vCPUs (AMD EPYC).", "HSE06 band edges of a bulk crystal in our DFT code (5 atoms): 6 s on 16 vCPUs (AMD EPYC).", "r²SCAN+rVV10 relaxation of a slab in our DFT code, 5 runs (54 to 144 atoms): 52 to 1,205 s each on 16 vCPUs (Intel Xeon).", "r²SCAN+rVV10 single point of a slab in our DFT code, 2 runs (144 atoms): 345 to 354 s each on 60 vCPUs (Intel Xeon).", "r²SCAN+rVV10 single point of a slab in our DFT code, 3 runs (54 to 90 atoms): 175 to 229 s each on 16 vCPUs (Intel Xeon).", "HSE06 band edges of Bi₂O₂Se, at listed points and over the zone, in our DFT code (5 atoms): 14 s on 16 vCPUs (AMD EPYC).", "HSE06 band edges of Bi₂O₂Se over the zone, without and with spin–orbit coupling, each started from r²SCAN, in our DFT code (5 atoms): 34 s on 16 vCPUs (Intel Xeon)."]}